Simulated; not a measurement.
{"film": "amorphous In–Ga oxide (In:Ga = 3:1)", "defect": "an oxygen vacancy", "series": "Oxygen vacancies in amorphous In–Ga oxide (In:Ga = 3:1), from site to site", "method": "Plane-wave PAW DFT in our DFT code, at the one k-point (¼, ¼, ¼) and at the film's own fixed lattice. r²SCAN found the structures, with the middle of a smooth cutoff at 330 eV in the searches and then at 540 eV. HSE06, DD-PBE0 and HISS are single points at those structures, at 510 eV. DD-PBE0 has 1/ε∞ = 0.255 of exact exchange, by the film's calculated ε∞, and HISS is a double range-separated hybrid. An even number of electrons was relaxed without spin, and then tested for a lower magnetic state in r²SCAN, but in the hybrids only at saddles with a narrow gap. \"HSE06, relaxed\" is no single point, but has each structure converged again in HSE06. At each charge DFT relaxed starting structures about the site, and for a full shell that stayed there a learned potential proposed more. The lowest form at the site was taken, which needn't be the lowest in the cell. Where hops were searched, it then settled, step by step, into any lower minimum that it reaches with its electrons kept, either over less than 0.2 eV or, if that minimum is no hop away, by a way no higher than its lowest hop. Values are for the settled form unless they say otherwise. A vacancy lies at that O site of the perfect film which is left over when all O are matched to those by the least movement, so it can move while trapped electrons stay on some of the same metals. An ionised one often settles at another site, and its main level then includes that move. Annealing, which wasn't done, would let an ionised one find lower sites and the glass close up further about it, and so raise its levels. A hop moves an O or H by over 1.5 Å to another site, or changes what an H is bonded to. It keeps any trapped electrons at every minimum and saddle on its way, and in r²SCAN has a barrier back of at least 0.15 eV. Its barrier is r²SCAN's highest saddle over the start, with no zero-point energy or correction for images. Where it has several, those within 0.1 eV of that one were tested too, and some lower ones, as where its prefactor is large. Its rate adds the waiting time over any of them that lengthens the wait by a quarter or more in some method. An untested one may still be the slowest. A rate is along that one way, and counts no time in any minimum but the start. A hop's end may fall further. A single hop may be undone, so these aren't the activation energies of diffusion. Climbing-image nudged elastic bands (NEBs) ran towards the likeliest neighbouring minima. A saddle was sought at each hump, and any that converged was relaxed down both sides, until saddles, or NEBs with no hump, joined the two ends, or a few rounds had run. The lowest hops found are given, with each sort of end in turn. Rates are from harmonic transition-state theory with quantum modes and no thermal expansion, times Skodje and Truhlar's tunnelling factor for a parabolic barrier. A prefactor is one saddle's rate divided by exp(−barrier/kT), so it includes the zero-point energy, which the barrier leaves out. Every method's rate has r²SCAN's prefactor, in which any other mode within 15 cm⁻¹ of zero counts as 15. The modes are the whole cell's, at the lower cutoff. Structures and charges are r²SCAN's. In, Ga and Zn count as bonded to O within 2.65, 2.35 and 2.5 Å, and to H within 2.45, 2.2 and 2.25. A bond to O is broken or made if it passes that by 0.15 Å on both sides. Coordinates are in Å from the O, the vacant site, the H or the middle of two H.", "film's_making": "The film is modelled by 8 cubic, periodic and stoichiometric cells of 180 atoms, with no surface and no hydrogen of their own. A learned potential cooled each from a melt, at 10 K/ps from 1,900 to 700 K, at no pressure. r²SCAN relaxed the cells to zero pressure, though a cube keeps a shear stress of about 1 GPa, and aged them: it put a vacancy (neutral, and +2) or a proton at each O, or a hydride beside each metal atom, relaxed, undid that and relaxed again, and kept any form that was over 0.04 eV lower with no O–O or metal–metal bond. A wider search can still find lower ones. A sputtered or ALD film isn't made so, and its structure may differ.", "known_errors": "At 34 sites r²SCAN's search was repeated with twice the effort and another seed. Of their 50 lowest barriers, 37 stayed within 0.05 eV. The rest moved by a median of 24%, and three several-fold, mostly as the defect began in another form. At the full cutoff and with opposite finite differences, 12 hops' r²SCAN prefactors moved by 0.08 of a decade (root mean square; 20%), but the harmonic approximation itself wasn't tested. Converged again in cells eight times as large, in r²SCAN at the lower cutoff, 61 barriers moved by 0.10 eV (root mean square; 12% of their mean), and most where the defect rearranges the film widely. Nine more had saddles whose filled level lay over r²SCAN's conduction edge or within 0.3 eV of it, and at least four of those ionised. Even with their electrons kept at the defect, the nine fell by 25% on average (17% in HSE06 at those structures), and two by over 75%. At the same structures, 31 r²SCAN barriers differed in VASP by 0.05 eV (root mean square; 6%). Against the RPA at the same structures, 36 barriers of defects with H were on average 12% lower in r²SCAN, and 7 to 8% in HSE06 and DD-PBE0, while HISS's scattered by 12%. For 24 of bare vacancies, the root mean square difference was 5% in HSE06 and DD-PBE0, 10% in r²SCAN and 14% in HISS. ", "lab_check": "We found no measured barrier or rate that is known to be this defect's, so these values are unchecked. Models of films' anneals and transistors' drift that were built on like calculations have missed their tests against measurements.", "cell": {"atoms": "In54 Ga18 O108", "side_Å": 13.36, "film's_density_g/cm³": 6.51}, "site": "cell 2, site 144 (In3Ga), an O that was chosen at random, apart from its cell's others", "charges": [{"charge": "+2", "start": {"vacant_O_site_in_the_perfect_film": {"its_metals_(and_how_many_O_each_has)": "Ga at 1.91 Å (4 O), In at 2.20 Å (6 O), In at 2.21 Å (6 O), In at 2.33 Å (6 O)", "Bader_charge_e": -1.32, "electron's_potential_energy_over_the_mean_at_O_eV": -0.38}}, "search": "12 relaxations at neighbouring places, 39 NEBs and 45 saddles", "hops": [{"hop": "the vacancy moves", "saddles_on_the_way": 4, "film's_change": {"furthest_move": "O by 2.01 Å", "move_over_0.5_Å": "13 O, 4 In and 2 Ga", "bonds_broken": "14 In–O and 1 Ga–O", "bonds_made": "10 In–O and 2 Ga–O"}, "saddle": {"its_unstable_mode_moves_most": "O", "moving_O's_metals": "In at 2.00 Å (4 O), In at 2.05 Å (5 O), In at 2.41 Å (6 O)", "atoms_within_3.5_Å_of_the_moving_O_xyz": "O 0.00 0.00 0.00; In 1.98 -0.05 -0.26; In -1.45 -0.48 -1.36; In -0.76 -1.11 2.00; O -2.40 -0.42 0.84; O 0.71 0.12 2.73; In -0.61 3.21 0.12; O 2.42 -0.84 -2.11; O 0.47 -2.84 1.71; O -0.65 -0.77 -3.28", "imaginary_wavenumber_cm⁻¹": 57}, "end": {"metals_about_the_emptied_site": "In4"}, "end_over_the_start_eV": {"r²SCAN": 0.35, "HSE06": 0.25, "DD-PBE0": 0.25, "HISS": 0.12, "HSE06, relaxed": 0.16}, "barrier_eV": {"r²SCAN": 0.82, "HSE06": 0.69, "DD-PBE0": 0.69, "HISS": 0.57, "HSE06, relaxed": 0.59}, "barrier's_range_across_methods": {"eV": 0.25, "percent_of_their_mean": 37}, "repeats": [{"method": "Exact exchange with RPA correlation in our DFT code, on r²SCAN's orbitals, with a screening cutoff of 200 eV and at the same k-point and structures. The program warns of so coarse a mesh, but in one InGaZnO₄ cell a 2×2×2 one moved a level and two barriers by under 0.01 eV (about 1% of a barrier).", "barrier_eV": 0.71}], "zero-point_change_eV": 0.01, "other_saddles_that_slow_it": [{"over_r²SCAN's_highest_eV": {"r²SCAN": -0.15, "HSE06": -0.03, "DD-PBE0": -0.03, "HISS": 0.1}, "imaginary_wavenumber_cm⁻¹": 31, "zero-point_change_eV": -0.03, "prefactor_THz": {"100 °C": 62.0, "250 °C": 59.0, "400 °C": 57.0}}], "rates": {"100 °C": {"prefactor_THz": 10.0, "log10_of_the_rate_per_second": {"r²SCAN": 1.9, "HSE06": 3.7, "DD-PBE0": 3.7, "HISS": 4.6, "HSE06, relaxed": 5.0}, "range_in_decades": 3.0}, "250 °C": {"prefactor_THz": 11.0, "log10_of_the_rate_per_second": {"r²SCAN": 5.2, "HSE06": 6.4, "DD-PBE0": 6.4, "HISS": 7.1, "HSE06, relaxed": 7.3}, "range_in_decades": 2.2}, "400 °C": {"prefactor_THz": 12.0, "log10_of_the_rate_per_second": {"r²SCAN": 6.9, "HSE06": 7.9, "DD-PBE0": 7.9, "HISS": 8.5, "HSE06, relaxed": 8.6}, "range_in_decades": 1.7}}, "notes": ["Its rates count the other saddle given too, while the barrier and the prefactor beside them are those of r²SCAN's highest alone. A height over it is from single points at both saddles, as the search left them, with spin tested only at a narrow gap. Relaxed HSE06 takes HSE06's."]}, {"hop": "the vacancy moves", "saddles_on_the_way": 4, "at_the_highest": "a rearrangement on the way", "film's_change": {"furthest_move": "O by 2.46 Å", "move_over_0.5_Å": "12 O, 4 Ga and 5 In", "bonds_broken": "11 In–O and 2 Ga–O", "bonds_made": "10 In–O and 3 Ga–O"}, "saddle": {"its_unstable_mode_moves_most": "Ga", "moving_O's_metals": "Ga at 1.82 Å (4 O), In at 2.04 Å (5 O)", "atoms_within_3.5_Å_of_the_moving_O_xyz": "O 0.00 0.00 0.00; Ga -0.20 1.11 -1.43; In -1.01 -1.77 -0.22; Ga 1.98 -1.47 0.71; Ga 1.21 0.96 2.16; O 2.49 0.32 0.93; O 0.61 -2.72 0.78; O 1.47 1.41 -2.14; O -0.80 2.80 -0.96; O 0.77 -0.63 2.95; O 2.47 -1.53 -1.12; O -1.44 0.51 -2.72; O -0.10 2.20 2.29; O -2.01 -1.85 1.78; O -2.91 1.24 1.09; O -0.46 -2.63 -2.08; O -2.95 -1.52 -0.98", "imaginary_wavenumber_cm⁻¹": 26}, "end": {"metals_about_the_emptied_site": "In4"}, "end_over_the_start_eV": {"r²SCAN": -0.95, "HSE06": -0.96, "DD-PBE0": -0.96, "HISS": -0.99, "HSE06, relaxed": -0.98}, "barrier_eV": {"r²SCAN": 0.95, "HSE06": 0.94, "DD-PBE0": 0.95, "HISS": 1.05}, "barrier's_range_across_methods": {"eV": 0.11, "percent_of_their_mean": 11}, "zero-point_change_eV": -0.02, "other_saddles_that_slow_it": [{"over_r²SCAN's_highest_eV": {"r²SCAN": -0.01, "HSE06": -0.07, "DD-PBE0": -0.07, "HISS": -0.16}, "imaginary_wavenumber_cm⁻¹": 35, "zero-point_change_eV": 0.0, "prefactor_THz": {"100 °C": 10.0, "250 °C": 11.0, "400 °C": 11.0}}, {"over_r²SCAN's_highest_eV": {"r²SCAN": -0.04, "HSE06": -0.03, "DD-PBE0": -0.03, "HISS": -0.01}, "imaginary_wavenumber_cm⁻¹": 50, "zero-point_change_eV": -0.02, "prefactor_THz": {"100 °C": 67.0, "250 °C": 64.0, "400 °C": 63.0}}], "rates": {"100 °C": {"prefactor_THz": 37.0, "log10_of_the_rate_per_second": {"r²SCAN": 0.2, "HSE06": 0.6, "DD-PBE0": 0.5, "HISS": -0.8}, "range_in_decades": 1.4}, "250 °C": {"prefactor_THz": 36.0, "log10_of_the_rate_per_second": {"r²SCAN": 3.8, "HSE06": 4.2, "DD-PBE0": 4.1, "HISS": 3.2}, "range_in_decades": 0.9}, "400 °C": {"prefactor_THz": 35.0, "log10_of_the_rate_per_second": {"r²SCAN": 5.9, "HSE06": 6.1, "DD-PBE0": 6.1, "HISS": 5.4}, "range_in_decades": 0.7}}, "notes": ["At the saddle, a run in relaxed HSE06 failed.", "Its rates count the other saddles given too, while the barrier and the prefactor beside them are those of r²SCAN's highest alone. A height over it is from single points at both saddles, as the search left them, with spin tested only at a narrow gap."]}, {"hop": "the vacancy moves", "saddles_on_the_way": 7, "at_the_highest": "a rearrangement on the way", "film's_change": {"furthest_move": "O by 3.26 Å", "move_over_0.5_Å": "9 O and 4 In", "bonds_broken": "9 In–O and 2 Ga–O", "bonds_made": "11 In–O and 2 Ga–O"}, "saddle": {"its_unstable_mode_moves_most": "O", "moving_O's_metals": "In at 2.01 Å (5 O), In at 2.08 Å (5 O)", "atoms_within_3.5_Å_of_the_moving_O_xyz": "O 0.00 0.00 0.00; In -0.85 1.76 -0.45; In 1.61 -1.22 -0.49; Ga 0.31 0.52 2.55; O 0.74 -1.25 2.33; O 0.30 -2.84 -0.25; O 1.68 1.67 1.76; O -2.33 -1.82 0.49; In -1.20 -2.25 -1.64; In -0.76 -2.49 1.74; O -1.58 0.68 2.62; O 2.87 0.37 -1.37; O 1.01 2.59 -1.64; O -2.83 1.60 0.27; O -1.44 1.78 -2.41; In -3.21 -0.16 1.32", "imaginary_wavenumber_cm⁻¹": 120}, "end": {"metals_about_the_emptied_site": "In2Ga"}, "end_over_the_start_eV": {"r²SCAN": 0.37, "HSE06": 0.55, "DD-PBE0": 0.55, "HISS": 0.66, "HSE06, relaxed": 0.54}, "barrier_eV": {"r²SCAN": 1.0, "HSE06": 1.23, "DD-PBE0": 1.23, "HISS": 1.46, "HSE06, relaxed": 1.21}, "barrier's_range_across_methods": {"eV": 0.46, "percent_of_their_mean": 37}, "zero-point_change_eV": -0.09, "other_saddles_that_slow_it": [{"over_r²SCAN's_highest_eV": {"r²SCAN": -0.06, "HSE06": -0.19, "DD-PBE0": -0.19, "HISS": -0.29}, "imaginary_wavenumber_cm⁻¹": 107, "zero-point_change_eV": -0.05, "prefactor_THz": {"100 °C": 51.0, "250 °C": 42.0, "400 °C": 39.0}}], "rates": {"100 °C": {"prefactor_THz": 130.0, "log10_of_the_rate_per_second": {"r²SCAN": 0.5, "HSE06": -2.5, "DD-PBE0": -2.6, "HISS": -5.6, "HSE06, relaxed": -2.3}, "range_in_decades": 6.1}, "250 °C": {"prefactor_THz": 88.0, "log10_of_the_rate_per_second": {"r²SCAN": 4.1, "HSE06": 2.1, "DD-PBE0": 2.0, "HISS": -0.1, "HSE06, relaxed": 2.2}, "range_in_decades": 4.2}, "400 °C": {"prefactor_THz": 75.0, "log10_of_the_rate_per_second": {"r²SCAN": 6.2, "HSE06": 4.7, "DD-PBE0": 4.6, "HISS": 3.0, "HSE06, relaxed": 4.8}, "range_in_decades": 3.2}}, "notes": ["Its rates count the other saddle given too, while the barrier and the prefactor beside them are those of r²SCAN's highest alone. A height over it is from single points at both saddles, as the search left them, with spin tested only at a narrow gap. Relaxed HSE06 takes HSE06's."]}]}, {"charge": "0", "start": {"vacant_O_site_in_the_perfect_film": {"its_metals_(and_how_many_O_each_has)": "Ga at 1.91 Å (4 O), In at 2.20 Å (6 O), In at 2.21 Å (6 O), In at 2.33 Å (6 O)", "Bader_charge_e": -1.32, "electron's_potential_energy_over_the_mean_at_O_eV": -0.38}, "trapped_electrons": {"of_the_highest_filled_level": "In with 4 O has 18% (and gains 0.60 e), In with 4 O has 16% (and gains 0.46 e)", "closest_of_those_metals": "In–In at 2.88 Å, against 3.24 in the perfect film"}}, "search": "13 relaxations at neighbouring places, 21 NEBs and 20 saddles", "ionising": "It can give electrons to the conduction band. In r²SCAN the lowest such way found has its top 0.08 eV over the start. That is only an upper bound, and has no rate, since the band lies well over its true edge at this k-point.", "hops": "None with a converged saddle and its electrons trapped all the way was found within about 3.5 eV, which doesn't show that there is none."}], "note_on_the_runs": "A run of rough relaxations has up to four, with the time of all and the steps of the longest.", "run_times": ["rough r²SCAN relaxations of a search, in our DFT code, 7 runs (179 atoms): 37 to 729 s each on 8 vCPUs (AMD EPYC, Intel Xeon).", "rough r²SCAN bands, with their saddles and descents, in our DFT code, 60 runs (179 atoms): 99 to 2,177 s each on 8 vCPUs (AMD EPYC, Intel Xeon).", "r²SCAN saddle search and single point, in our DFT code, 4 runs (179 atoms): 409 to 942 s each on 8 vCPUs (AMD EPYC, Intel Xeon).", "single points in HSE06, DD-PBE0, HISS, with the search for lower states, in our DFT code, 6 runs (179 atoms): 42 to 86 s each on one H100.", "HSE06 saddle search and single point, in our DFT code, 2 runs (179 atoms): 32 to 63 s each on one H100.", "r²SCAN relaxation and single point, in our DFT code, 3 runs (179 atoms): 179 to 199 s each on 8 vCPUs (AMD EPYC).", "HSE06 relaxation and single point, in our DFT code, 3 runs (179 atoms): 24 to 26 s each on one H100.", "the whole cell's rough r²SCAN force constants, by finite differences, in our DFT code, 10 runs (179 atoms): 198 to 343 s each on one H100.", "single point with r²SCAN, then the RPA, in our DFT code, 2 runs (179 atoms): 355 s each on one H100.", "single points in r²SCAN, HSE06, DD-PBE0, HISS, with the search for lower states, in our DFT code, 9 runs (179 atoms): 41 to 67 s each on one H100."]}